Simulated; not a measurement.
{"reaction": "SnCl2 + SiH3N(CH3)2 → Sn(N(CH3)2)Cl + SiH3Cl", "what": "Exchange of ligands in the gas: Cl on Sn changes places with N(CH3)2 on the Si of SiH3N(CH3)2.", "about": "One reaction of two uncharged molecules in the gas. The first is a precursor for atomic layer or chemical vapour deposition, a fragment of one or the product of its earlier exchanges, and the other a co-reactant, etchant, by-product or radical that it may meet. Such reactions run where doses overlap, and are only analogues of those on a surface. The reaction was listed by rule, so the same pair may react faster in another way, and its molecules may never have been made. Each is taken as a monomer, though some, such as BH3 and many of Al's, dimerise. Formulas show which atoms are joined, and no multiple bonds.", "method": {"program": "PySCF 2.15.1, in Gaussian basis sets with density fitting. Elements beyond Kr have scalar-relativistic core potentials, and lighter ones no relativity.", "search": "The learned potential OrbMol-v2 searched each molecule's shapes, conformers and spins. It sought the path from random guesses with the bonds half made, and by drawing the free molecules together, and followed each saddle down on both sides. Isomers of one complex are taken to interconvert freely.", "structures": "The lowest few forms of each molecule and the lowest path's saddles were relaxed in ωB97X-D3(BJ), in def2-TZVP with def2-SVP on C and H. So were that path's intermediates, and the reactants' complex and the deepest one where the potential binds them by over 34 kJ/mol, in one whole spin. That functional also gave the harmonic vibrations (by finite differences), the dipoles, the Mayer bond orders and the Hirshfeld charges, whose free atoms are spherical, spin-restricted Hartree–Fock ones.", "energies": "Single points on those structures in def2-TZVPD, with no counterpoise correction. ωB97M-V is the main method, and each molecule has the spin that is lowest in it. Open shells are unrestricted, and so is a singlet saddle, pair's complex or molecule with a partly filled d shell, where ωB97X-D3(BJ) finds that lower. Those states were tested for stability only in that functional, from which the others start. The d⁰ molecules of Cr, Ru and Os were tested too, unless a doubt says otherwise, but are taken as open shells only where all four functionals prefer that by 8 kJ/mol or more, since exact exchange favours it. Other singlet molecules are restricted and untested. r²SCAN has no exact exchange, and usually puts barriers too low. Spin–orbit coupling is left out, but for the levels of free O, OH and halogen atoms, which are from separate first-order PBE0 runs in our DFT code.", "CCSD(T)": "On restricted Hartree–Fock orbitals with a frozen core, in def2-TZVPP, plus MP2's change on going to def2-QZVPP. It isn't extrapolated to a complete basis. Transition metals' outer s and p shells, and the d shells of Ga to Br and In to I, are correlated in these valence bases with no counterpoise correction, which overbinds their saddles and complexes (by up to 26 kJ/mol, or 39%, in a few tests in MP2).", "thermal_terms": "Ideal gases at 1 bar, of rigid rotors with unscaled harmonic vibrations, each in one conformer. The entropy of modes under about 100 cm⁻¹ is damped by Grimme's formula. All the methods share these terms.", "rates": "Transition-state theory from the free reactants over each saddle, with Eckart's tunnelling. That is in series with their meeting, as hard spheres 5 Å across, and with the products' parting, by detailed balance with such a meeting (or for a single product, with its falling apart at kT/h). They're forward rates, in the limit of high pressure, with any complex in a steady state. An error of 10 kJ/mol changes one eightfold at 300 °C. The shared entropies' error can be tenfold too, and isn't in the spread."}, "known_errors": ["Against measurements on small molecules, ωB97M-V missed three of our five marks. Its reaction enthalpies are off by 7 kJ/mol on average (8%) in 27 cases with no transition metal, which passed, and by 20 (24%) in 14 with one, which missed. Its 16 rates of abstraction are off threefold on average, which passed. Its 12 other rates are off twentyfold, and their changes between like cases by 106%, which missed. The worst are its only two of transition metals: Ti(NMe2)4 with NH3 is ten million times too slow, for no known reason, and Fe(CO)4 with H2, which changes spin, 20,000 times too fast. Its 20 activation energies are off by 7 kJ/mol (42%), which missed. In that order CCSD(T), which lacks that Ti case, is off by 6%, 16%, elevenfold, eightfold and 21%. Four more cases have no calculated rate. Nearly all the rates are of silanes and germanes, and none is of Mo, W, Ru, Rh or Ir, nor of an exchange between centres, a silylation, an addition to an oxo or a transfer of O.", "In 47 random cases with a rate, most of them small, a separate search from other random starts gave one over ten times higher in 1 (2%), by 300,000 times, and over ten times lower in 2.", "DFT refines only the potential's lowest saddle for a stage, unless that fails. "], "molecules": {"SnCl2": {"spin": "singlet", "reacting_bonds": ["Sn–Cl 2.35 Å, order 1.01"], "charges_e": ["Sn +0.49"], "dipole_D": 3.31, "symmetry_number": 2}, "SiH3N(CH3)2": {"spin": "singlet", "reacting_bonds": ["Si–N 1.72 Å, order 1.11"], "charges_e": ["Si +0.34"], "dipole_D": 1.06, "symmetry_number": 1}, "Sn(N(CH3)2)Cl": {"spin": "singlet", "reacting_bonds": ["Sn–N 2.01 Å, order 1.04"], "charges_e": ["Sn +0.40"], "dipole_D": 3.22, "symmetry_number": 1}, "SiH3Cl": {"spin": "singlet", "reacting_bonds": ["Si–Cl 2.05 Å, order 1.13"], "charges_e": ["Si +0.34"], "dipole_D": 1.34, "symmetry_number": 3}}, "reaction_enthalpy_at_298_K_kJ_mol": {"ωB97M-V": 33.0, "PW6B95-D3(BJ)": 33.3, "PBE0-D3(BJ)": 30.8, "r²SCAN-D4": 26.6, "CCSD(T)": 21.8, "range": "11.5 kJ/mol, 40% of their mean size", "signs": "agree"}, "of_which_zero_point_kJ_mol": -0.1, "reaction_entropy_at_298_K_J_mol_K": -16.6, "ωB97M-V_reaction_free_energy_at_1_bar_kJ_mol": {"100 °C": 39.2, "200 °C": 40.9, "300 °C": 42.6, "400 °C": 44.3}, "paths": [{"whole_spin": "singlet", "tries": 64, "path": "The lowest found. A lower one may exist.", "stages": [{"no_barrier": "On the potential the free products can fall together into the reactants' complex with no barrier. ωB97X-D3(BJ) single points at 19 places on that approach, from +2 to -142 kJ/mol over those molecules in their lowest spins, show none over 4 kJ/mol, though one between two of them wouldn't show, and that functional and basis tend to bind more than ωB97M-V does."}], "lowest_complexes_found": [{"what": "the reactants' complex", "enthalpy_over_the_free_reactants_at_298_K_kJ_mol": {"ωB97M-V": -86.7, "PW6B95-D3(BJ)": -80.0, "PBE0-D3(BJ)": -83.6, "r²SCAN-D4": -83.7, "range": "6.7 kJ/mol, 8% of their mean size", "signs": "agree"}, "entropy_at_298_K_J_mol_K": -181.9, "parting": ["Sn–Cl 2.40 Å, order 0.84", "Si–N 1.80 Å, order 0.84"], "forming": ["Sn–N 2.37 Å, order 0.34", "Si–Cl 3.27 Å, order 0.07"], "charge_on_the_first_reactants_atoms_e": -0.21}]}], "rates": {"no_saddle": "The methods enter only by the reaction's free energy, so their agreement says nothing of the rate's error.", "°C": [100, 200, 300, 400], "log10_rate_constant_cm3_per_molecule_and_s": {"ωB97M-V": [-15.0, -14.0, -13.3, -12.8], "PW6B95-D3(BJ)": [-15.0, -14.0, -13.3, -12.8], "PBE0-D3(BJ)": [-14.7, -13.7, -13.1, -12.6], "r²SCAN-D4": [-14.1, -13.3, -12.7, -12.3], "CCSD(T)": [-13.4, -12.7, -12.3, -11.9], "range": [1.6, 1.3, 1.0, 0.9]}, "ωB97M-V_log10_chance_per_collision": [-5.5, -4.5, -3.9, -3.4], "ωB97M-V_limited_at_300_°C_by": "the products' parting, so this is only a ceiling, and the need to line up can make the real rate far lower"}, "run_times": ["search over shapes, conformers and spins, with the learned potential OrbMol-v2, 4 runs (3 to 13 atoms): 10 to 47 s each on 4 vCPUs (AMD EPYC).", "ωB97X-D3(BJ) relaxations and vibrations, and single points in four functionals, in PySCF, 3 runs (3 to 13 atoms): 37 to 245 s each on 4 vCPUs (AMD EPYC).", "ωB97X-D3(BJ) relaxations and vibrations, and single points in four functionals, in PySCF (11 atoms): 248 s on 8 vCPUs (AMD EPYC).", "search for a reaction's path, with the learned potential OrbMol-v2 (16 atoms): 363 s on 16 vCPUs (AMD EPYC).", "ωB97X-D3(BJ) single points along a path, in PySCF (16 atoms): 290 s on 8 vCPUs (AMD EPYC).", "ωB97X-D3(BJ) relaxation of a complex, its vibrations, and single points in four functionals, in PySCF (16 atoms): 1,198 s on 8 vCPUs (AMD EPYC).", "CCSD(T) in a triple-zeta basis, and MP2 in that and a quadruple-zeta one, in PySCF, 2 runs (3 to 5 atoms): 24 to 56 s each on 4 vCPUs (AMD EPYC).", "CCSD(T) in a triple-zeta basis, and MP2 in that and a quadruple-zeta one, in PySCF (13 atoms): 349 s on 8 vCPUs (AMD EPYC).", "CCSD(T) in a triple-zeta basis, and MP2 in that and a quadruple-zeta one, in PySCF (11 atoms): 771 s on 16 vCPUs (AMD EPYC)."]}